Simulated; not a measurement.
{"material": "P-3m1 La₂O₃(01-11) on P-3m1 Ac₂O₃(01-11)", "family": "junctions of semiconductors and insulators", "design": {"substrate": "Ac2O3", "film": "La2O3", "fit": 1}, "method": "One abrupt interface between two stoichiometric slabs in vacuum, at 0 K, with the film strained to the substrate. Indices are on the axes of each space group's standard setting. Each crystal was relaxed beforehand in r²SCAN+rVV10 in VASP. The learned potential PET-MAD ranked its faces and endings, and with D3 chose the arrangement, and but for magnetic metals and some other magnets set the film's thinning and inner displacements and each slab's far face, which DFT holds as they are. r²SCAN+rVV10 in our DFT code (PAW, 480 eV, dipole correction) relaxed up to 6 Å on each side of the interface, and the same atoms of each slab alone, for up to three pairs of endings. The values are those of the pair with the highest work of separation less the cost of its two cuts, which is the potential's less what the bare slabs gain in DFT. Band edges are those of the unstrained bulk crystals in HSE06, plus any spin–orbit shift from r²SCAN in VASP, lined up by the atoms' potentials in each slab's middle, and followed to the interface along any field there.", "check_against_measurements": {"summary": "The valence offsets were compared with published measurements on 103 pairs, whatever face was measured, and the conduction offsets on 40, many of them derived from measured gaps. They were 0.91 and 0.93 eV off (root mean square). Half of the valence offsets were within 0.38 eV, but 19 missed by over 1 eV, and the worst by 3.9 eV. Sorted afterwards, those with a face that is said to be made neutral by a partly filled plane, or with a warning of a field, did no better than predicting no change, and those with a gap of over 6 eV were about 1.2 eV off. The work and the dipole are unchecked. About a fifth of the library was added after this comparison: most of its magnets, ordered alloys and semimetals, every crystal of over 24 atoms, and those with Pr, Nd or a noble gas.", "properties": {"valence offset": {"bar": "missed, with a mean error in a change of 0.92 eV, against a bar of 0.35 and 1.76 for predicting no change", "least_change_taken_as_resolved": "0.95 eV"}, "conduction offset": {"bar": "missed, with a mean error in a change of 0.70 eV, against a bar of 0.35 and 1.42 for predicting no change", "least_change_taken_as_resolved": "0.95 eV"}}}, "warnings": ["Nothing tests how far the two crystals would react in time, or whether this interface could be grown. Other faces, endings or oxygen contents can give very different values."], "substrate": {"formula": "Ac2O3", "space_group": "P-3m1", "lattice_lengths_A": [4.085, 4.085, 6.266], "face": "(01-11)", "cells_in_the_ending": 1, "outer_planes_before_relaxing": "O, AcO at 0.8 Å, Ac at 1.2 Å, O at 1.9 Å", "on_the_relaxed_bare_face": "each element's outermost atom lies at a depth of 0.0 Å for O and 0.6 Å for Ac", "hse06_gap_eV": 4.88, "r2scan_rvv10_gap_without_spin_orbit_coupling_eV": 4.04, "spin_orbit_coupling_included": true, "bare_ionisation_energy_eV": 5.53, "bare_electron_affinity_eV": 0.65}, "film": {"formula": "La2O3", "space_group": "P-3m1", "lattice_lengths_A": [3.924, 3.924, 6.077], "face": "(01-11)", "cells_in_the_ending": 1, "outer_planes_before_relaxing": "O, LaO at 0.8 Å, La at 1.2 Å, O at 1.9 Å", "on_the_relaxed_bare_face": "each element's outermost atom lies at a depth of 0.0 Å for O and 0.5 Å for La", "note": "The lattice lengths are the unstrained crystal's, and the bare levels the strained film's.", "hse06_gap_eV": 5.27, "r2scan_rvv10_gap_without_spin_orbit_coupling_eV": 4.18, "spin_orbit_coupling_included": true, "bare_ionisation_energy_eV": 5.76, "bare_electron_affinity_eV": 0.48}, "fit": "1 cell of La₂O₃(01-11) on 1 of Ac₂O₃(01-11), with [2-1-10] along [2-1-10], in 29.4 Å² and 65 atoms; the film is strained by +4.1% and +3.3% in the plane and −4.2% along its normal", "values": {"valence_offset_eV": -0.17, "conduction_offset_eV": 0.22, "work_of_separation_J_per_m2": 1.87, "shortest_distance_across_A": 2.37, "interface_dipole_eV": 0.05, "alignment": "straddling (type I), with the lower conduction edge in Ac₂O₃ and the higher valence edge in Ac₂O₃"}, "standard_errors": {}, "definitions": {"valence_offset_eV": "The film's valence edge less the substrate's.", "conduction_offset_eV": "The film's conduction edge less the substrate's.", "work_of_separation_J_per_m2": "The energy to part the interface into two relaxed slabs, with the film still strained.", "shortest_distance_across_A": "The shortest distance between an atom of the substrate and one of the film.", "interface_dipole_eV": "How far joining raises the film's levels against the substrate's, from where a common vacuum level puts them."}, "search": ["the learned potential PET-MAD, with D3's dispersion, relaxed 32 placings, and has a work of separation of 2.13 J/m² for this one", "Ac₂O₃ ends, before relaxing and in one cell of its face, in O, AcO at 0.8 Å, Ac at 1.2 Å, O at 1.9 Å", "La₂O₃ ends, before relaxing and in one cell of its face, in O, LaO at 0.8 Å, La at 1.2 Å, O at 1.9 Å"], "other_endings": [], "bonding": "shortest distance across 2.37 Å (La–O, the film's atom first); contacts within 1.17 times their covalent radii and 0.7 Å of both atoms' shortest: La–O 6.8 per nm² at 2.37–2.65 Å, O–Ac 6.8 per nm² at 2.46–2.68 Å", "structure": {"cell_A": [[4.085, 0.0, 0.0], [2.042, 7.196, 0.0], [0.0, 0.0, 50.4]], "symbols": "O Ac O Ac O O Ac O Ac O O Ac O Ac O O Ac O Ac O O Ac O Ac O O Ac O Ac O O La O La O O La O La O O La O La O O La O La O O La O La O O La O La O O La O La O", "substrate_atoms": 30, "positions_from_the_learned_potential_A": [[4.08, 4.58, 6.87], [2.04, 3.41, 7.36], [4.07, 1.35, 7.86], [4.08, 6.71, 7.95], [2.04, 5.56, 8.63], [2.04, 2.89, 9.71], [4.08, 1.68, 10.36], [4.08, 6.94, 10.62], [2.04, 5.02, 10.97], [4.08, 3.86, 11.59], [4.08, 1.12, 12.75], [4.08, 7.13, 13.44], [2.04, 5.22, 13.71], [4.08, 3.31, 13.99], [2.04, 2.12, 14.67], [4.08, 6.57, 15.83], [2.04, 5.39, 16.52], [4.08, 3.48, 16.79], [2.04, 1.57, 17.07], [4.08, 0.38, 17.75], [2.05, 4.84, 18.86], [4.09, 3.67, 19.52], [2.04, 1.77, 19.76], [2.04, 7.02, 20.13], [4.09, 5.85, 20.72], [4.09, 3.11, 21.86], [2.05, 1.96, 22.51], [4.08, 0.04, 22.76], [4.09, 5.3, 23.16], [2.05, 4.1, 23.71], [4.08, 6.77, 43.53], [4.07, 0.6, 43.06], [2.1, 2.91, 42.57], [4.08, 4.64, 42.4], [2.04, 5.78, 41.85], [4.1, 1.22, 40.82], [2.05, 2.34, 40.27], [4.08, 4.34, 39.98], [2.05, 6.31, 39.58], [2.05, 0.19, 39.04], [2.05, 2.92, 37.96], [4.09, 4.0, 37.41], [2.05, 6.0, 37.08], [2.05, 0.78, 36.76], [4.09, 1.87, 36.21], [4.09, 4.63, 35.12], [2.05, 5.72, 34.57], [2.05, 0.51, 34.24], [4.09, 2.5, 33.92], [2.05, 3.59, 33.37], [2.05, 6.35, 32.28], [2.05, 0.24, 31.73], [4.09, 2.23, 31.4], [2.05, 4.21, 31.07], [4.09, 5.3, 30.53], [2.04, 0.81, 29.41], [4.09, 1.91, 28.93], [2.07, 3.89, 28.53], [4.08, 5.87, 28.26], [2.04, 6.96, 27.71], [4.1, 2.45, 26.58], [2.05, 3.56, 26.07], [4.09, 5.55, 25.7], [4.09, 0.33, 25.47], [2.05, 1.38, 24.84]], "relaxed_positions_A": [[4.08, 4.58, 6.87], [2.04, 3.41, 7.36], [4.07, 1.35, 7.86], [4.08, 6.71, 7.95], [2.04, 5.56, 8.63], [2.04, 2.89, 9.71], [4.08, 1.68, 10.36], [4.08, 6.94, 10.62], [2.04, 5.02, 10.97], [4.08, 3.86, 11.59], [4.08, 1.12, 12.75], [4.08, 7.13, 13.44], [2.04, 5.22, 13.71], [4.08, 3.31, 13.99], [2.04, 2.12, 14.67], [4.08, 6.57, 15.83], [2.04, 5.39, 16.52], [4.08, 3.48, 16.79], [2.04, 1.57, 17.07], [4.08, 0.38, 17.75], [2.04, 4.84, 18.91], [4.08, 3.65, 19.59], [2.04, 1.75, 19.86], [2.04, 7.02, 20.15], [4.08, 5.85, 20.84], [4.08, 3.08, 21.98], [2.04, 1.9, 22.65], [4.09, -0.01, 22.98], [4.09, 5.27, 23.26], [2.04, 4.06, 23.91], [4.07, 6.68, 43.72], [4.07, 0.51, 43.26], [2.09, 2.82, 42.77], [4.07, 4.55, 42.59], [2.03, 5.69, 42.05], [4.09, 1.12, 41.02], [2.05, 2.24, 40.47], [4.08, 4.25, 40.17], [2.05, 6.21, 39.77], [2.05, 0.1, 39.24], [2.04, 2.83, 38.16], [4.09, 3.91, 37.61], [2.04, 5.9, 37.28], [2.04, 0.69, 36.96], [4.09, 1.78, 36.41], [4.09, 4.54, 35.32], [2.04, 5.62, 34.77], [2.04, 0.42, 34.44], [4.09, 2.4, 34.11], [2.04, 3.49, 33.57], [2.04, 6.25, 32.47], [2.04, 0.14, 31.93], [4.09, 2.14, 31.6], [2.04, 4.12, 31.27], [4.09, 5.21, 30.73], [2.04, 0.75, 29.63], [4.08, 1.84, 29.08], [2.05, 3.82, 28.75], [4.08, 5.79, 28.43], [2.04, 6.88, 27.89], [4.09, 2.41, 26.77], [2.04, 3.5, 26.21], [4.09, 5.48, 25.93], [4.08, 0.27, 25.62], [2.04, 1.32, 25.04]], "largest_force_eV_per_A": 0.079}, "run_times": ["structure search with the learned potential PET-MAD and D3 (65 atoms): 142 s on 16 vCPUs (AMD EPYC).", "r²SCAN+rVV10 potentials and edges of a bulk crystal in our DFT code (5 atoms): 3 s on 16 vCPUs (AMD EPYC).", "HSE06 band edges of a bulk crystal in our DFT code (5 atoms): 62 s on 16 vCPUs (AMD EPYC).", "r²SCAN+rVV10 potentials and edges of a bulk crystal in our DFT code (5 atoms): 6 s on 16 vCPUs (AMD EPYC).", "HSE06 band edges of a bulk crystal in our DFT code (5 atoms): 7 s on 16 vCPUs (AMD EPYC).", "r²SCAN+rVV10 relaxation of a slab in our DFT code, 2 runs (30 to 65 atoms): 127 to 709 s each on 16 vCPUs (AMD EPYC).", "r²SCAN+rVV10 single point of a slab in our DFT code, 2 runs (30 to 65 atoms): 35 to 189 s each on 16 vCPUs (AMD EPYC).", "r²SCAN+rVV10 relaxation of a slab in our DFT code (35 atoms): 23 s on 16 vCPUs (AMD EPYC).", "r²SCAN+rVV10 single point of a slab in our DFT code (35 atoms): 16 s on 16 vCPUs (AMD EPYC)."]}